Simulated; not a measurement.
{"material": "P4₁2₁2 SiO₂(001) on C2/c LaNbO₄(110)", "family": "junctions of semiconductors and insulators", "design": {"substrate": "LaNbO4", "film": "SiO2 P4_12_12", "fit": 1}, "method": "One abrupt interface between two stoichiometric slabs in vacuum, at 0 K, with the film strained to the substrate. Indices are on the axes of each space group's standard setting. Each crystal was relaxed beforehand in r²SCAN+rVV10 in VASP. The learned potential PET-MAD ranked its faces and endings, and with D3 chose the arrangement, and but for magnetic metals and some other magnets set the film's thinning and inner displacements and each slab's far face, which DFT holds as they are. r²SCAN+rVV10 in our DFT code (PAW, 480 eV, dipole correction) relaxed up to 6 Å on each side of the interface, and the same atoms of each slab alone, for up to three pairs of endings. The values are those of the pair with the highest work of separation less the cost of its two cuts, which is the potential's less what the bare slabs gain in DFT. That pair's bare film is then compared, by its shape, with a table, made once beforehand, of the substrates that this library's calculations relaxed for the same cut of its face. Here the most like of them lies clearly above the lowest in a cell that tiles this one, of those with no more paired anions. So the film is also started from that lowest slab, strained to fit, and relaxed and run in the same way as the search's. It ends 1.02 J/m² lower, so the work of separation, the film's bare levels and the dipole are that film's. The field that carries the film's band edges to the interface in the joined cell is still fitted with the search's own film. Band edges are those of the unstrained bulk crystals in HSE06, plus any spin–orbit shift, lined up by the atoms' potentials in each slab's middle, and followed to the interface along any field there. The spin–orbit shifts of LaNbO₄ are from r²SCAN in VASP.", "check_against_measurements": {"summary": "The valence offsets were compared with published measurements on 103 pairs, whatever face was measured, and the conduction offsets on 40, many of them derived from measured gaps. They were 0.91 and 0.93 eV off (root mean square). Half of the valence offsets were within 0.38 eV, but 19 missed by over 1 eV, and the worst by 3.9 eV. Sorted afterwards, those with a face that is said to be made neutral by a partly filled plane, or with a warning of a field, did no better than predicting no change, and those with a gap of over 6 eV were about 1.2 eV off. The work and the dipole are unchecked. About a fifth of the library was added after this comparison: most of its magnets, ordered alloys and semimetals, every crystal of over 24 atoms, and those with Pr, Nd or a noble gas.", "properties": {"valence offset": {"bar": "missed, with a mean error in a change of 0.92 eV, against a bar of 0.35 and 1.76 for predicting no change", "least_change_taken_as_resolved": "0.95 eV"}, "conduction offset": {"bar": "missed, with a mean error in a change of 0.70 eV, against a bar of 0.35 and 1.42 for predicting no change", "least_change_taken_as_resolved": "0.95 eV"}}}, "known_limit": "Our DFT code often warns that a k-mesh, which is shifted off Γ, lacks the crystal's symmetry. For 107 bulk crystals with that warning, the HSE06 gaps were within 0.1 eV of VASP's. Its effect on the slabs is untested.", "warnings": ["Nothing tests how far the two crystals would react in time, or whether this interface could be grown. Other faces, endings or oxygen contents can give very different values."], "caution": "Some of these results are doubtful; see the notes after them.", "substrate": {"formula": "LaNbO4", "space_group": "C2/c", "lattice_lengths_A": [7.321, 11.467, 5.193], "face": "(110)", "cells_in_the_ending": 1, "outer_planes_before_relaxing": "LaO, O at 0.5 Å, O at 0.8 Å, NbO at 1.4 Å", "on_the_relaxed_bare_face": "each element's outermost atom lies at a depth of 0.0 Å for O, 0.3 Å for La and 1.3 Å for Nb", "hse06_gap_eV": 5.26, "r2scan_rvv10_gap_without_spin_orbit_coupling_eV": 4.21, "spin_orbit_coupling_included": true, "bare_ionisation_energy_eV": 5.93, "bare_electron_affinity_eV": 0.67}, "film": {"formula": "SiO2", "space_group": "P4_12_12", "lattice_lengths_A": [4.954, 4.954, 6.855], "face": "(001)", "cells_in_the_ending": 1, "outer_planes_before_relaxing": "O, Si at 1.3 Å, O at 1.7 Å, O at 2.5 Å", "on_the_relaxed_bare_face": "each element's outermost atom lies at a depth of 0.0 Å for O and 1.2 Å for Si", "note": "The lattice lengths are the unstrained crystal's, and the bare levels the strained film's.", "hse06_gap_eV": 7.56, "r2scan_rvv10_gap_without_spin_orbit_coupling_eV": 6.27, "spin_orbit_coupling_included": false, "bare_ionisation_energy_eV": 9.4, "bare_electron_affinity_eV": 1.84}, "fit": "4 cells of SiO₂(001) on 3 of LaNbO₄(110), with [110] along [1-12], in 99.2 Å² and 276 atoms; the film is strained by +3.3% and −2.2% in the plane and −0.7% along its normal", "values": {"valence_offset_eV": -1.17, "conduction_offset_eV": 1.12, "work_of_separation_J_per_m2": 0.88, "shortest_distance_across_A": 1.64, "interface_dipole_eV": 2.3, "alignment": "straddling (type I), with the lower conduction edge in LaNbO₄ and the higher valence edge in LaNbO₄"}, "standard_errors": {"valence_offset_eV": 0.32, "conduction_offset_eV": 0.32, "work_of_separation_J_per_m2": 0.07, "shortest_distance_across_A": 0.01, "interface_dipole_eV": 0.36}, "definitions": {"valence_offset_eV": "The film's valence edge less the substrate's.", "conduction_offset_eV": "The film's conduction edge less the substrate's.", "work_of_separation_J_per_m2": "The energy to part the interface into two relaxed slabs, with the film still strained.", "shortest_distance_across_A": "The shortest distance between an atom of the substrate and one of the film.", "interface_dipole_eV": "How far joining raises the film's levels against the substrate's, from where a common vacuum level puts them.", "standard_errors": "Rough allowances for tied endings or joined cells, a field in a slab, charge in r²SCAN's bands or a semimetal's gap on the k-mesh. They aren't statistical, and leave out the method's own error."}, "search": ["the learned potential PET-MAD, with D3's dispersion, relaxed 32 placings of 2 pairs of endings, and has a work of separation of 1.88 J/m² for this one, against its own bare slabs", "LaNbO₄ ends, before relaxing and in one cell of its face, in LaO, O at 0.5 Å, O at 0.8 Å, NbO at 1.4 Å", "SiO₂ ends, before relaxing and in one cell of its face, in O, Si at 1.3 Å, O at 1.7 Å, O at 2.5 Å", "SiO₂ is chiral, and the search may have laid it in either hand"], "other_endings": ["with SiO₂ ending in O, Si at 0.4 Å, O at 0.9 Å, O at 1.7 Å, the search's own cells rank 0.07 J/m² behind in the same DFT, and that pair was taken no further", "another pair of endings ties with the first, in this ranking or in the potential's alone, so its values could have come first"], "bonding": "shortest distance across 1.64 Å (Si–O, the film's atom first); contacts within 1.17 times their covalent radii and 0.7 Å of both atoms' shortest: Si–O 3.0 per nm² at 1.64–1.65 Å, O–La 6.0 per nm² at 2.20–3.05 Å", "structure": {"cell_A": [[2.8, 6.368, 0.0], [-12.777, 6.368, 0.0], [0.0, 0.0, 51.84]], "symbols": "La O O O Nb O O Nb O O O La La O O O Nb O O Nb O O O La La O O O Nb O O Nb O O O La La O O O Nb O O Nb O O O La La O O O Nb O O Nb O O O La La O O O Nb O O Nb O O O La La O O O Nb O O Nb O O O La La O O O Nb O O Nb O O O La La O O O Nb O O Nb O O O La La O O O Nb O O Nb O O O La La O O O Nb O O Nb O O O La La O O O Nb O O Nb O O O La O Si O O Si O O Si O O Si O O Si O O Si O O Si O O Si O O Si O O Si O O Si O O Si O O Si O O Si O O Si O O Si O O Si O O Si O O Si O O Si O O Si O O Si O O Si O O Si O O Si O O Si O O Si O O Si O O Si O O Si O O Si O O Si O O Si O O Si O O Si O O Si O O Si O O Si O O Si O O Si O O Si O O Si O O Si O O Si O", "substrate_atoms": 144, "positions_from_the_learned_potential_A": [[-7.44, 10.89, 7.04], [-3.48, 6.42, 6.72], [-6.6, 8.71, 7.35], [-3.94, 9.36, 7.65], [-7.71, 7.32, 7.98], [-11.56, 6.0, 8.3], [-9.06, 4.52, 8.95], [-5.04, 9.45, 9.17], [-3.58, 7.5, 9.57], [-6.11, 8.2, 10.12], [-6.66, 3.81, 10.4], [-10.47, 5.91, 10.52], [-7.86, 8.57, 11.79], [-6.44, 10.64, 11.87], [-12.12, 6.26, 12.3], [-4.34, 6.93, 12.62], [-8.07, 4.96, 13.13], [-6.89, 3.55, 13.36], [-6.65, 8.51, 13.92], [-5.47, 7.1, 14.16], [-9.2, 5.13, 14.66], [-9.0, 12.16, 14.98], [-4.29, 7.79, 15.41], [-8.07, 9.85, 15.49], [-8.27, 6.16, 16.78], [-6.85, 8.23, 16.86], [-7.34, 3.85, 17.29], [-7.14, 10.89, 17.61], [-5.67, 8.92, 18.12], [-4.5, 7.5, 18.35], [-9.45, 12.47, 18.91], [-8.27, 11.05, 19.15], [-6.81, 9.08, 19.65], [-4.21, 9.75, 19.97], [-9.89, 5.38, 20.4], [-3.25, 7.42, 20.47], [-5.92, 10.14, 21.79], [-9.68, 12.15, 21.93], [-5.22, 7.77, 21.95], [-7.94, 8.96, 22.48], [-5.98, 6.52, 23.07], [-10.03, 5.08, 23.47], [-4.65, 9.89, 24.1], [-3.4, 8.55, 24.3], [-7.04, 7.37, 24.38], [-4.48, 7.14, 24.51], [-8.22, 10.09, 25.85], [-8.35, 5.51, 25.3], [0.15, 4.52, 7.04], [-8.67, 6.42, 6.72], [0.99, 2.34, 7.35], [-9.13, 9.36, 7.65], [-0.12, 0.95, 7.98], [-1.18, 6.0, 8.3], [1.33, 4.52, 8.95], [-10.23, 9.45, 9.17], [-8.77, 7.5, 9.57], [-11.3, 8.2, 10.12], [-9.05, 10.18, 10.4], [-0.08, 5.91, 10.52], [-0.28, 2.21, 11.79], [1.14, 4.27, 11.87], [-1.74, 6.26, 12.3], [-9.53, 6.93, 12.62], [-10.46, 11.33, 13.13], [-9.28, 9.92, 13.36], [0.94, 2.14, 13.92], [-10.66, 7.1, 14.16], [1.18, 5.13, 14.66], [-1.41, 5.79, 14.98], [-9.49, 7.79, 15.41], [-0.48, 3.48, 15.49], [2.11, 6.16, 16.78], [0.73, 1.86, 16.86], [-9.73, 10.22, 17.29], [0.45, 4.52, 17.61], [-10.87, 8.92, 18.12], [-9.69, 7.5, 18.35], [-1.86, 6.1, 18.91], [-0.69, 4.69, 19.15], [0.78, 2.71, 19.65], [-9.41, 9.75, 19.97], [0.49, 5.38, 20.4], [-8.49, 7.48, 20.5], [-11.08, 10.11, 21.76], [-2.12, 5.77, 21.88], [-10.42, 7.75, 21.97], [-0.21, 2.31, 22.54], [-11.21, 6.48, 23.1], [0.28, 4.97, 23.39], [-10.08, 10.04, 23.93], [-8.58, 8.94, 24.25], [-12.4, 6.92, 24.5], [-9.63, 7.49, 24.65], [-0.29, 3.04, 25.63], [1.74, 5.18, 25.43], [-5.04, 4.52, 7.04], [1.71, 6.42, 6.72], [-4.2, 2.34, 7.35], [-1.54, 2.99, 7.65], [-2.51, 7.32, 7.98], [-6.37, 6.0, 8.3], [-3.86, 4.52, 8.95], [-2.65, 3.08, 9.17], [-1.18, 1.13, 9.57], [-0.92, 8.2, 10.12], [-1.47, 3.81, 10.4], [-5.28, 5.91, 10.52], [-2.67, 8.57, 11.79], [-4.05, 4.27, 11.87], [-6.93, 6.26, 12.3], [0.86, 6.93, 12.62], [-2.87, 4.96, 13.13], [-1.7, 3.55, 13.36], [-4.25, 2.14, 13.92], [-0.28, 7.1, 14.16], [-4.01, 5.13, 14.66], [-6.6, 5.79, 14.98], [-1.9, 1.42, 15.41], [-5.67, 3.48, 15.49], [-3.08, 6.16, 16.78], [-1.66, 8.23, 16.86], [-2.15, 3.85, 17.29], [-4.74, 4.52, 17.61], [-3.28, 2.55, 18.12], [-2.11, 1.14, 18.35], [-7.06, 6.1, 18.91], [-5.88, 4.69, 19.15], [-4.42, 2.71, 19.65], [-1.82, 3.38, 19.97], [-4.7, 5.38, 20.4], [-0.86, 1.06, 20.51], [-3.47, 3.71, 21.78], [-7.41, 5.85, 22.08], [-2.67, 1.38, 22.17], [-2.45, 8.5, 22.7], [-0.84, 6.39, 23.12], [-4.98, 4.93, 23.4], [-2.53, 3.5, 24.04], [-1.15, 2.19, 24.16], [-2.0, 6.48, 24.6], [0.56, 7.19, 24.79], [-2.66, 8.54, 26.09], [-3.6, 5.08, 25.39], [-3.97, 6.08, 45.12], [-4.04, 4.9, 44.18], [-0.64, 5.47, 43.92], [-2.94, 4.53, 43.05], [-1.58, 5.28, 42.6], [-1.92, 6.75, 42.04], [-0.86, 4.43, 41.45], [-1.93, 7.88, 40.89], [-5.01, 6.64, 40.46], [-2.69, 7.36, 39.56], [-4.08, 6.66, 39.14], [-3.74, 5.15, 38.67], [-4.77, 7.49, 37.94], [-3.72, 4.07, 37.47], [-0.65, 5.35, 37.05], [-2.98, 4.65, 36.16], [-1.59, 5.35, 35.74], [-1.93, 6.86, 35.27], [-0.9, 4.52, 34.54], [-1.95, 7.94, 34.07], [-5.02, 6.67, 33.64], [-2.69, 7.36, 32.75], [-4.08, 6.66, 32.33], [-3.62, 5.15, 32.02], [-4.69, 7.51, 31.1], [-3.71, 4.1, 30.82], [-0.64, 5.38, 29.96], [-3.16, 4.8, 29.45], [-1.73, 5.18, 28.79], [-1.98, 6.49, 27.8], [-1.39, 3.96, 27.76], [-2.94, 7.8, 27.52], [-4.43, 7.15, 27.56], [-10.36, 9.26, 45.12], [-10.42, 8.09, 44.18], [-7.03, 8.65, 43.92], [-9.33, 7.72, 43.05], [-7.96, 8.47, 42.6], [-8.31, 9.94, 42.04], [-7.25, 7.61, 41.45], [-8.32, 11.06, 40.89], [1.38, 3.46, 40.46], [-9.08, 10.55, 39.56], [-10.47, 9.85, 39.14], [-10.13, 8.34, 38.67], [1.61, 4.31, 37.94], [-10.11, 7.26, 37.47], [-7.04, 8.53, 37.05], [-9.37, 7.84, 36.16], [-7.98, 8.53, 35.74], [-8.31, 10.04, 35.27], [-7.29, 7.7, 34.54], [-8.34, 11.12, 34.07], [1.37, 3.48, 33.64], [-9.08, 10.55, 32.75], [-10.47, 9.85, 32.33], [-10.18, 8.37, 31.7], [1.56, 4.34, 31.16], [-10.08, 7.22, 30.57], [-6.97, 8.29, 30.24], [-9.25, 7.63, 29.25], [-7.84, 8.28, 28.89], [-8.11, 9.77, 28.43], [-7.08, 7.43, 27.71], [-7.96, 10.89, 27.28], [-9.32, 5.17, 27.25], [-8.57, 4.49, 45.12], [-5.83, 9.68, 44.18], [-5.24, 3.87, 43.92], [-4.73, 9.31, 43.05], [-6.17, 3.69, 42.6], [-6.51, 5.16, 42.04], [-5.45, 2.83, 41.45], [-6.52, 6.29, 40.89], [-9.6, 5.05, 40.46], [-7.28, 5.77, 39.56], [-8.67, 5.07, 39.14], [-5.54, 9.93, 38.67], [-9.37, 5.9, 37.94], [-5.52, 8.85, 37.47], [-5.24, 3.76, 37.05], [-4.78, 9.43, 36.16], [-6.19, 3.76, 35.74], [-6.52, 5.27, 35.27], [-5.49, 2.93, 34.54], [-6.54, 6.35, 34.07], [-9.62, 5.07, 33.64], [-7.28, 5.77, 32.75], [-8.67, 5.07, 32.33], [-5.64, 9.88, 31.95], [-9.37, 5.89, 31.14], [-5.54, 8.84, 30.75], [-5.29, 3.79, 30.73], [-4.83, 9.67, 29.55], [-6.11, 3.8, 29.36], [-6.02, 5.31, 28.81], [-2.61, 8.99, 28.52], [-5.87, 6.34, 27.57], [-5.95, 5.45, 26.23], [-2.18, 1.3, 45.12], [0.56, 6.49, 44.18], [-11.63, 7.06, 43.92], [1.66, 6.12, 43.05], [0.22, 0.51, 42.6], [-0.12, 1.98, 42.04], [-11.84, 6.02, 41.45], [-0.14, 3.1, 40.89], [-3.21, 1.86, 40.46], [-0.89, 2.59, 39.56], [-2.28, 1.89, 39.14], [0.85, 6.74, 38.67], [-2.98, 2.72, 37.94], [0.87, 5.66, 37.47], [-11.63, 6.94, 37.05], [1.61, 6.24, 36.16], [0.2, 0.57, 35.74], [-0.13, 2.08, 35.27], [-11.88, 6.11, 34.54], [-0.16, 3.16, 34.07], [-3.23, 1.89, 33.64], [-0.89, 2.59, 32.75], [-2.28, 1.89, 32.33], [0.74, 6.76, 31.73], [-2.9, 2.77, 31.13], [0.86, 5.66, 30.56], [-11.53, 6.81, 29.99], [1.67, 6.24, 29.29], [-12.48, 6.69, 28.7], [0.05, 1.71, 27.91], [-9.14, 12.02, 27.54], [-0.04, 3.18, 27.27], [1.25, 4.1, 27.36]], "relaxed_positions_A": [[-7.44, 10.89, 7.04], [-3.48, 6.42, 6.72], [-6.6, 8.71, 7.35], [-3.94, 9.36, 7.65], [-7.71, 7.32, 7.98], [-11.56, 6.0, 8.3], [-9.06, 4.52, 8.95], [-5.04, 9.45, 9.17], [-3.58, 7.5, 9.57], [-6.11, 8.2, 10.12], [-6.66, 3.81, 10.4], [-10.47, 5.91, 10.52], [-7.86, 8.57, 11.79], [-6.44, 10.64, 11.87], [-12.12, 6.26, 12.3], [-4.34, 6.93, 12.62], [-8.07, 4.96, 13.13], [-6.89, 3.55, 13.36], [-6.65, 8.51, 13.92], [-5.47, 7.1, 14.16], [-9.2, 5.13, 14.66], [-9.0, 12.16, 14.98], [-4.29, 7.79, 15.41], [-8.07, 9.85, 15.49], [-8.27, 6.16, 16.78], [-6.85, 8.23, 16.86], [-7.34, 3.85, 17.29], [-7.14, 10.89, 17.61], [-5.67, 8.92, 18.12], [-4.5, 7.5, 18.35], [-9.45, 12.47, 18.91], [-8.27, 11.05, 19.15], [-6.81, 9.08, 19.65], [-4.21, 9.75, 19.97], [-9.89, 5.38, 20.4], [-3.26, 7.42, 20.46], [-5.91, 10.15, 21.78], [-9.68, 12.16, 21.92], [-5.18, 7.77, 22.0], [-7.91, 8.95, 22.51], [-5.98, 6.53, 23.12], [-10.06, 5.09, 23.49], [-4.64, 9.87, 24.1], [-3.41, 8.51, 24.28], [-7.06, 7.38, 24.44], [-4.54, 7.13, 24.6], [-8.2, 10.08, 25.89], [-8.38, 5.5, 25.27], [0.15, 4.52, 7.04], [-8.67, 6.42, 6.72], [0.99, 2.34, 7.35], [-9.13, 9.36, 7.65], [-0.12, 0.95, 7.98], [-1.18, 6.0, 8.3], [1.33, 4.52, 8.95], [-10.23, 9.45, 9.17], [-8.77, 7.5, 9.57], [-11.3, 8.2, 10.12], [-9.05, 10.18, 10.4], [-0.08, 5.91, 10.52], [-0.28, 2.21, 11.79], [1.14, 4.27, 11.87], [-1.74, 6.26, 12.3], [-9.53, 6.93, 12.62], [-10.46, 11.33, 13.13], [-9.28, 9.92, 13.36], [0.94, 2.14, 13.92], [-10.66, 7.1, 14.16], [1.18, 5.13, 14.66], [-1.41, 5.79, 14.98], [-9.49, 7.79, 15.41], [-0.48, 3.48, 15.49], [2.11, 6.16, 16.78], [0.73, 1.86, 16.86], [-9.73, 10.22, 17.29], [0.45, 4.52, 17.61], [-10.87, 8.92, 18.12], [-9.69, 7.5, 18.35], [-1.86, 6.1, 18.91], [-0.69, 4.69, 19.15], [0.78, 2.71, 19.65], [-9.41, 9.75, 19.97], [0.49, 5.38, 20.4], [-8.49, 7.48, 20.5], [-11.07, 10.11, 21.77], [-2.09, 5.76, 21.86], [-10.4, 7.74, 21.98], [-0.15, 2.27, 22.55], [-11.23, 6.51, 23.1], [0.25, 4.96, 23.41], [-10.04, 10.07, 23.94], [-8.58, 8.94, 24.27], [-12.43, 6.9, 24.52], [-9.65, 7.5, 24.66], [-0.32, 3.03, 25.6], [1.72, 5.17, 25.44], [-5.04, 4.52, 7.04], [1.71, 6.42, 6.72], [-4.2, 2.34, 7.35], [-1.54, 2.99, 7.65], [-2.51, 7.32, 7.98], [-6.37, 6.0, 8.3], [-3.86, 4.52, 8.95], [-2.65, 3.08, 9.17], [-1.18, 1.13, 9.57], [-0.92, 8.2, 10.12], [-1.47, 3.81, 10.4], [-5.28, 5.91, 10.52], [-2.67, 8.57, 11.79], [-4.05, 4.27, 11.87], [-6.93, 6.26, 12.3], [0.86, 6.93, 12.62], [-2.87, 4.96, 13.13], [-1.7, 3.55, 13.36], [-4.25, 2.14, 13.92], [-0.28, 7.1, 14.16], [-4.01, 5.13, 14.66], [-6.6, 5.79, 14.98], [-1.9, 1.42, 15.41], [-5.67, 3.48, 15.49], [-3.08, 6.16, 16.78], [-1.66, 8.23, 16.86], [-2.15, 3.85, 17.29], [-4.74, 4.52, 17.61], [-3.28, 2.55, 18.12], [-2.11, 1.14, 18.35], [-7.06, 6.1, 18.91], [-5.88, 4.69, 19.15], [-4.42, 2.71, 19.65], [-1.82, 3.38, 19.97], [-4.7, 5.38, 20.4], [-0.86, 1.06, 20.49], [-3.47, 3.72, 21.78], [-7.41, 5.86, 22.13], [-2.59, 1.39, 22.29], [-2.41, 8.45, 22.7], [-0.86, 6.38, 23.15], [-4.97, 4.93, 23.42], [-2.51, 3.52, 24.03], [-1.19, 2.15, 24.12], [-2.06, 6.47, 24.59], [0.54, 7.18, 24.84], [-2.61, 8.61, 26.06], [-3.67, 5.02, 25.4], [-3.95, 6.12, 45.1], [-4.02, 4.94, 44.16], [-0.62, 5.51, 43.89], [-2.92, 4.57, 43.03], [-1.56, 5.32, 42.58], [-1.9, 6.79, 42.01], [-0.84, 4.47, 41.43], [-1.91, 7.92, 40.87], [-4.99, 6.68, 40.44], [-2.67, 7.4, 39.54], [-4.06, 6.7, 39.12], [-3.72, 5.19, 38.65], [-4.75, 7.53, 37.92], [-3.7, 4.11, 37.45], [-0.63, 5.39, 37.02], [-2.96, 4.69, 36.14], [-1.57, 5.39, 35.71], [-1.91, 6.9, 35.24], [-0.88, 4.56, 34.52], [-1.93, 7.98, 34.04], [-5.0, 6.71, 33.62], [-2.67, 7.4, 32.73], [-4.06, 6.7, 32.31], [-3.61, 5.2, 32.0], [-4.67, 7.55, 31.08], [-3.72, 4.14, 30.81], [-0.64, 5.36, 29.95], [-3.18, 4.85, 29.44], [-1.74, 5.21, 28.77], [-1.92, 6.55, 27.83], [-1.45, 3.98, 27.74], [-2.89, 7.82, 27.47], [-4.38, 7.12, 27.5], [-10.34, 9.3, 45.1], [-10.41, 8.13, 44.16], [-7.01, 8.69, 43.89], [-9.31, 7.76, 43.03], [-7.95, 8.51, 42.58], [-8.29, 9.98, 42.01], [-7.23, 7.65, 41.43], [-8.3, 11.11, 40.87], [1.4, 3.5, 40.44], [-9.06, 10.59, 39.54], [-10.45, 9.89, 39.12], [-10.11, 8.38, 38.65], [1.63, 4.35, 37.92], [-10.09, 7.3, 37.45], [-7.02, 8.57, 37.02], [-9.35, 7.88, 36.14], [-7.96, 8.58, 35.71], [-8.29, 10.08, 35.24], [-7.27, 7.74, 34.52], [-8.32, 11.17, 34.04], [1.39, 3.52, 33.62], [-9.06, 10.59, 32.73], [-10.45, 9.89, 32.31], [-10.18, 8.4, 31.69], [1.57, 4.38, 31.15], [-10.07, 7.25, 30.53], [-6.96, 8.33, 30.29], [-9.23, 7.71, 29.24], [-7.8, 8.34, 28.91], [-8.04, 9.87, 28.51], [-7.01, 7.52, 27.74], [-7.96, 10.91, 27.29], [-9.37, 5.3, 27.23], [-8.55, 4.53, 45.1], [-5.81, 9.72, 44.16], [-5.22, 3.92, 43.89], [-4.71, 9.35, 43.03], [-6.15, 3.73, 42.58], [-6.49, 5.2, 42.01], [-5.43, 2.88, 41.43], [-6.51, 6.33, 40.87], [-9.58, 5.09, 40.44], [-7.26, 5.81, 39.54], [-8.65, 5.11, 39.12], [-5.52, 9.97, 38.65], [-9.35, 5.94, 37.92], [-5.5, 8.89, 37.45], [-5.22, 3.8, 37.02], [-4.76, 9.47, 36.14], [-6.17, 3.8, 35.71], [-6.5, 5.31, 35.24], [-5.47, 2.97, 34.52], [-6.52, 6.39, 34.04], [-9.6, 5.12, 33.62], [-7.26, 5.81, 32.73], [-8.65, 5.11, 32.31], [-5.61, 9.91, 31.97], [-9.36, 5.92, 31.12], [-5.52, 8.88, 30.74], [-5.3, 3.8, 30.72], [-4.86, 9.73, 29.53], [-6.13, 3.84, 29.34], [-6.0, 5.35, 28.81], [-2.62, 9.03, 28.48], [-5.86, 6.37, 27.55], [-6.0, 5.46, 26.25], [-2.16, 1.34, 45.1], [0.58, 6.53, 44.16], [-11.61, 7.1, 43.89], [1.68, 6.17, 43.03], [0.24, 0.55, 42.58], [-0.1, 2.02, 42.01], [-11.82, 6.06, 41.43], [-0.12, 3.15, 40.87], [-3.2, 1.91, 40.44], [-0.87, 2.63, 39.54], [-2.26, 1.93, 39.12], [0.87, 6.79, 38.65], [-2.96, 2.76, 37.92], [0.89, 5.71, 37.45], [-11.61, 6.98, 37.02], [1.63, 6.29, 36.14], [0.22, 0.62, 35.71], [-0.11, 2.12, 35.24], [-11.86, 6.15, 34.52], [-0.14, 3.21, 34.04], [-3.21, 1.93, 33.62], [-0.87, 2.63, 32.73], [-2.26, 1.93, 32.31], [0.74, 6.8, 31.74], [-2.89, 2.81, 31.1], [0.85, 5.7, 30.54], [-11.52, 6.86, 29.95], [1.66, 6.28, 29.28], [-12.5, 6.72, 28.67], [0.0, 1.73, 27.9], [-9.19, 12.01, 27.54], [-0.09, 3.19, 27.22], [1.17, 4.12, 27.4]], "largest_force_eV_per_A": 0.052}, "notes_on_the_results": {"warnings": ["The joined cell has rearranged, moving an atom of O in SiO₂ by 3.0 Å, and another search could end elsewhere.", "Alone, the slab of SiO₂ has rearranged, moving an atom of O by 2.6 Å. Its bare levels are that slab's, and the work is measured against it.", "The joined cell is the search's own, and wasn't started again from the lower bare film, so it may not be the lowest. A lower one would have a higher work, and could have another line-up and dipole.", "The comparison with measurements had each search's own bare slabs and joined cell, so it doesn't test a work that is found this way."]}, "run_times": ["structure search with the learned potential PET-MAD and D3 (276 atoms): 999 s on 16 vCPUs (AMD EPYC).", "r²SCAN+rVV10 potentials and edges of a bulk crystal in our DFT code, 2 runs (12 atoms): 4 to 7 s each on 16 vCPUs (AMD EPYC).", "HSE06 band edges of a bulk crystal in our DFT code, 2 runs (12 atoms): 8 to 18 s each on 16 vCPUs (AMD EPYC, Intel Xeon).", "r²SCAN+rVV10 relaxation of a slab in our DFT code, 5 runs (132 to 276 atoms): 128 to 1,320 s each on 16 vCPUs (AMD EPYC, Intel Xeon).", "r²SCAN+rVV10 single point of a slab in our DFT code, 5 runs (132 to 276 atoms): 107 to 613 s each on 16 vCPUs (Intel Xeon).", "r²SCAN+rVV10 relaxation of the film that starts from the table's slab in our DFT code (132 atoms): 155 s on 16 vCPUs (Intel Xeon).", "r²SCAN+rVV10 single point of the film that starts from the table's slab in our DFT code (132 atoms): 119 s on 16 vCPUs (Intel Xeon).", "HSE06 band edges of LaNbO₄, at listed points and over the zone, in our DFT code (12 atoms): 19 s on 16 vCPUs (AMD EPYC).", "HSE06 band edges of SiO₂, at listed points and over the zone, in our DFT code (12 atoms): 13 s on 16 vCPUs (AMD EPYC)."]}